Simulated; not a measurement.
{"formula": "Ca2GeTe4", "space_group": "Pnma", "property": "orbital make-up of the electronic states", "method": {"name": "r²SCAN+rVV10, with Löwdin's projections of the states", "program": "our DFT code", "known_error": "In our tests on 61 crystals, our DFT code and VASP agreed within 0.05 eV on a centre and 1 point on a share nine times in ten, but another choice of orbitals often changes a share by 10 to 60% of itself, and typically moves a centre by 0.1 eV, or by 0.3 for an early metal's d and 0.7 for a metal's p."}, "notes": ["Our DFT code projects the states on free atoms' orbitals, made orthogonal by Löwdin's method, and our own script averages over energy, so counts and shares are approximate.", "A shell's centre is the mean energy of the middle 80% of its filled states, over all its element's atoms, and its marks are the means around their 10% and 90% points. Its count includes its share of the bonds, so a formally empty shell has one too.", "Energies are from the valence-band top, and states are counted down to −17 eV. A shell may have gaps between its marks, so its centre is a mean and needn't be a level. Weight in a distant band can pull a mark far out, and the centre too.", "The shares of the highest filled and the lowest empty state are means over any states that are degenerate with them. Those within 0.3 eV can differ, since a flatter band nearby can outweigh that state.", "The rest of the states lies in shells that aren't named, such as most elements' outer s, or in no orbital, as between the atoms. Most metals' empty p shells aren't projected on, so their neighbours' counts and shares take in part of that weight.", "The empty d shell of Ca is projected on for the shares, and not for the counts.", "The d shell of Ca is wide enough to take in part of the neighbours' states, so its weight in the filled states can be too high.", "These states are calculated without spin–orbit coupling, which would split Te 5p.", "The remaining notes are on the crystal's structure and ground state.", "Without spin–orbit coupling, a narrow gap in r²SCAN+rVV10 of a compound of Sb, Te, Hg or Tl can be too wide as well as too narrow.", "With spin–orbit coupling a gap in r²SCAN+rVV10 is usually too narrow, so it needn't be nearer the real one than the gap without."], "caution": "The crystal's structure or ground state is in some doubt; see the notes after the results.", "values": {"filled_shells": {"Ge 4s": {"electrons_per_atom": 1.4, "centre_eV": -9.04, "lower_mark_eV": -11.8, "upper_mark_eV": -6.8}, "Ge 4p": {"electrons_per_atom": 2.4, "centre_eV": null, "lower_mark_eV": null, "upper_mark_eV": -2.2}, "Te 5s": {"electrons_per_atom": 1.8, "centre_eV": -10.24, "lower_mark_eV": -11.6, "upper_mark_eV": -7.3}, "Te 5p": {"electrons_per_atom": 4.8, "centre_eV": -1.57, "lower_mark_eV": -3.6, "upper_mark_eV": -0.5}}, "shares_within_0.3_eV_of_the_valence_band_top_percent": {"Te 5p": 94, "Ca 3d": 4, "Ge 4p": 1, "the rest": 2}, "shares_within_0.3_eV_of_the_conduction_band_bottom_percent": {"Te 5p": 50, "Ge 4s": 24, "Ca 3d": 19, "Te 5s": 1, "Ge 4p": 1, "the rest": 5}, "shares_of_the_highest_filled_state_percent": {"Te 5p": 97, "Ca 3d": 1, "the rest": 2}, "shares_of_the_lowest_empty_state_percent": {"Te 5p": 50, "Ge 4s": 26, "Ca 3d": 17, "Te 5s": 1, "the rest": 6}}, "structure": {"cell": {"a": 15.201, "b": 9.173, "c": 7.169}, "sites": [["Ca", "4a", 0, 0, 0], ["Ca", "4c", 0.2287, 0.25, 0.4754], ["Ge", "4c", 0.4093, 0.25, 0.898], ["Te", "4c", 0.0672, 0.25, 0.7409], ["Te", "4c", 0.4087, 0.25, 0.2561], ["Te", "8d", 0.1732, 0.5308, 0.2468]], "relaxed_in": "r²SCAN+rVV10", "starting_structure": "a guess, made by putting other elements into another crystal's structure, and relaxing or resizing it with learned potentials"}, "ground_state": {"method": "r²SCAN+rVV10", "program": "our DFT code", "energy_above_hull_meV_per_atom": 66, "magnetic_order": "none"}, "notes_on_the_results": {"notes": ["Part of Ge 4p lies far down, among the s bands, which pull its lower mark down to −10.3 eV, and can pull its centre too, which comes out at −4.45 eV, so neither is given as a value.", "The remaining notes are on the crystal's structure and ground state.", "The ground state's band edges weren't searched for again with spin–orbit coupling, so its gap with that may be too wide."]}, "run_times": {"this_property": ["Our DFT code, r²SCAN+rVV10 single point with density of states, 2 runs (28 atoms, 36 k-points, 192-point k-mesh for the density of states): 2.4 to 3.0 min each on 16 vCPUs (AMD EPYC).", "Of these, the runs added for the analysis of the shells (methods run: r²SCAN+rVV10) used 38 vCPU-minutes.", "Of these, the runs added for the analysis of the band edges (methods run: r²SCAN+rVV10) used 48 vCPU-minutes.", "A calculation may also rest on runs that weren't added for it."]}}